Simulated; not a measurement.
{"reaction": "WBr5 + (CH3)2NNH2 → W(CH3N(CH3)NH)Br4 + HBr", "what": "Protolysis in the gas: the CH3N(CH3)NH of (CH3)2NNH2 takes the place of Br on W, and that leaves with its H.", "about": "One reaction of two uncharged molecules in the gas. The first is a precursor for atomic layer or chemical vapour deposition, a fragment of one or the product of its earlier exchanges, and the other a co-reactant, etchant, by-product or radical that it may meet. Such reactions run where doses overlap, and are only analogues of those on a surface. The reaction was listed by rule, so the same pair may react faster in another way, and its molecules may never have been made. Each is taken as a monomer, though some, such as BH3 and many of Al's, dimerise. Formulas show which atoms are joined, and no multiple bonds.", "method": {"program": "PySCF 2.15.1, in Gaussian basis sets with density fitting. Elements beyond Kr have scalar-relativistic core potentials, and lighter ones no relativity.", "search": "The learned potential OrbMol-v2 searched each molecule's shapes, conformers and spins. It sought the path from random guesses with the bonds half made, and by drawing the free molecules together, and followed each saddle down on both sides. Isomers of one complex are taken to interconvert freely.", "structures": "The lowest few forms of each molecule and the lowest path's saddles were relaxed in ωB97X-D3(BJ), in def2-TZVP with def2-SVP on C and H. So were that path's intermediates, and the reactants' complex and the deepest one where the potential binds them by over 34 kJ/mol, in one whole spin. That functional also gave the harmonic vibrations (by finite differences), the dipoles, the Mayer bond orders and the Hirshfeld charges, whose free atoms are spherical, spin-restricted Hartree–Fock ones.", "energies": "Single points on those structures in def2-TZVPD, with no counterpoise correction. ωB97M-V is the main method, and each molecule has the spin that is lowest in it. Open shells are unrestricted, and so is a singlet saddle, pair's complex or molecule with a partly filled d shell, where ωB97X-D3(BJ) finds that lower. Those states were tested for stability only in that functional, from which the others start. The d⁰ molecules of Cr, Ru and Os were tested too, unless a doubt says otherwise, but are taken as open shells only where all four functionals prefer that by 8 kJ/mol or more, since exact exchange favours it. Other singlet molecules are restricted and untested. r²SCAN has no exact exchange, and usually puts barriers too low. Spin–orbit coupling is left out, but for the levels of free O, OH and halogen atoms, which are from separate first-order PBE0 runs in our DFT code.", "thermal_terms": "Ideal gases at 1 bar, of rigid rotors with unscaled harmonic vibrations, each in one conformer. The entropy of modes under about 100 cm⁻¹ is damped by Grimme's formula. All the methods share these terms.", "rates": "Transition-state theory from the free reactants over each saddle, with Eckart's tunnelling. That is in series with their meeting, as hard spheres 5 Å across, and with the products' parting, by detailed balance with such a meeting (or for a single product, with its falling apart at kT/h). They're forward rates, in the limit of high pressure, with any complex in a steady state. An error of 10 kJ/mol changes one eightfold at 300 °C. The shared entropies' error can be tenfold too, and isn't in the spread."}, "known_errors": ["Against measurements on small molecules, ωB97M-V missed three of our five marks. Its reaction enthalpies are off by 7 kJ/mol on average (8%) in 27 cases with no transition metal, which passed, and by 20 (24%) in 14 with one, which missed. Its 16 rates of abstraction are off threefold on average, which passed. Its 12 other rates are off twentyfold, and their changes between like cases by 106%, which missed. The worst are its only two of transition metals: Ti(NMe2)4 with NH3 is ten million times too slow, for no known reason, and Fe(CO)4 with H2, which changes spin, 20,000 times too fast. Its 20 activation energies are off by 7 kJ/mol (42%), which missed. In that order CCSD(T), which lacks that Ti case, is off by 6%, 16%, elevenfold, eightfold and 21%. Four more cases have no calculated rate. Nearly all the rates are of silanes and germanes, and none is of Mo, W, Ru, Rh or Ir, nor of an exchange between centres, a silylation, an addition to an oxo or a transfer of O.", "In 47 random cases with a rate, most of them small, a separate search from other random starts gave one over ten times higher in 1 (2%), by 300,000 times, and over ten times lower in 2.", "DFT refines only the potential's lowest saddle for a stage, unless that fails. "], "molecules": {"WBr5": {"spin": "doublet", "reacting_bonds": ["W–Br 2.39 Å, order 1.20"], "charges_e": ["W +0.39"], "dipole_D": 1.19, "symmetry_number": 2}, "(CH3)2NNH2": {"spin": "singlet", "reacting_bonds": ["H–N 1.01 Å, order 0.99"], "dipole_D": 1.7, "symmetry_number": 1}, "W(CH3N(CH3)NH)Br4": {"spin": "doublet", "reacting_bonds": ["W–N 1.88 Å, order 1.24; summed over that group's 2 donor atoms, 1.75"], "charges_e": ["W +0.44"], "dipole_D": 8.12, "symmetry_number": 1}, "HBr": {"spin": "singlet", "reacting_bonds": ["H–Br 1.42 Å, order 0.99"], "dipole_D": 0.95, "symmetry_number": 1}}, "reaction_enthalpy_at_298_K_kJ_mol": {"ωB97M-V": -72.4, "PW6B95-D3(BJ)": -56.0, "PBE0-D3(BJ)": -57.5, "r²SCAN-D4": -49.2, "range": "23.2 kJ/mol, 39% of their mean size", "signs": "agree"}, "of_which_zero_point_kJ_mol": -12.0, "reaction_entropy_at_298_K_J_mol_K": -35.2, "ωB97M-V_reaction_free_energy_at_1_bar_kJ_mol": {"100 °C": -59.3, "200 °C": -55.9, "300 °C": -52.8, "400 °C": -49.8}, "paths": [{"whole_spin": "doublet", "tries": 152, "path": "The lowest found. A lower one may exist.", "stages": [{"saddle_between": "the reactants' complex and the products' complex, by descents on the potential, whose saddle is like this one", "imaginary_mode_cm-1": "904i", "enthalpy_over_the_free_reactants_at_298_K_kJ_mol": {"ωB97M-V": -34.9, "PW6B95-D3(BJ)": -28.5, "PBE0-D3(BJ)": -34.4, "r²SCAN-D4": -33.9, "range": "6.4 kJ/mol, 19% of their mean size", "signs": "agree"}, "of_which_zero_point_kJ_mol": -7.6, "entropy_at_298_K_J_mol_K": -201.9, "parting": ["W–Br 2.83 Å, order 0.51", "H–N 1.42 Å, order 0.23"], "forming": ["W–N 2.09 Å, order 0.81; summed over that group's 2 donor atoms, 1.33", "H–Br 1.59 Å, order 0.66"], "charge_on_the_first_reactants_atoms_e": -0.31, "spin_on_them": 0.97, "structure_Å": "W 0.00 0.00 0.00; Br -0.73 -1.80 -1.55; Br 1.65 0.65 -1.70; Br -1.77 1.66 -1.47; Br 1.72 -1.25 1.15; Br 0.35 2.14 1.14; C -1.37 -2.05 1.98; H -2.37 -2.26 2.40; H -1.22 -2.61 1.05; H -0.60 -2.34 2.70; N -1.25 -0.60 1.73; C -1.42 0.17 2.97; H -0.51 0.05 3.58; H -1.55 1.23 2.73; H -2.29 -0.21 3.51; N -1.99 -0.14 0.64; H -2.49 -0.89 0.18; H -2.26 1.05 -0.09"}], "lowest_complexes_found": [{"what": "the reactants' complex", "enthalpy_over_the_free_reactants_at_298_K_kJ_mol": {"ωB97M-V": -118.9, "PW6B95-D3(BJ)": -109.3, "PBE0-D3(BJ)": -110.1, "r²SCAN-D4": -102.5, "range": "16.4 kJ/mol, 15% of their mean size", "signs": "agree"}, "entropy_at_298_K_J_mol_K": -200.7, "parting": ["W–Br 2.48 Å, order 1.02", "H–N 1.02 Å, order 0.92"], "forming": ["W–N 2.16 Å, order 0.57; summed over that group's 2 donor atoms, 1.08", "H–Br 2.94 Å, order 0.00"], "charge_on_the_first_reactants_atoms_e": -0.52, "spin_on_them": 0.97}]}], "rates": {"°C": [100, 200, 300, 400], "log10_rate_constant_cm3_per_molecule_and_s": {"ωB97M-V": [-12.1, -13.0, -13.5, -13.8], "PW6B95-D3(BJ)": [-13.0, -13.7, -14.1, -14.3], "PBE0-D3(BJ)": [-12.2, -13.0, -13.5, -13.9], "r²SCAN-D4": [-12.3, -13.1, -13.6, -13.9], "range": [0.9, 0.7, 0.6, 0.5]}, "ωB97M-V_log10_chance_per_collision": [-2.6, -3.5, -4.1, -4.4], "ωB97M-V_limited_at_300_°C_by": "a saddle", "ωB97M-V_tunnelling_factor_at_the_highest_saddle": [1.0, 1.0, 1.0, 1.0]}, "doubts": ["An open 5d shell has strong spin–orbit coupling, which is left out, and can move these energies by tens of kJ/mol.", "Some of these results are doubtful; see the notes after them."], "notes_on_the_results": {"doubts": ["Its highest saddle lies below the free reactants in electronic energy, where transition-state theory overstates the rate. No barrier was sought on the way into the complex before it."]}, "run_times": ["search over shapes, conformers and spins, with the learned potential OrbMol-v2, 4 runs (2 to 16 atoms): 14 to 59 s each on 4 vCPUs (AMD EPYC, Intel Xeon).", "ωB97X-D3(BJ) relaxations and vibrations, and single points in four functionals, in PySCF, 2 runs (6 to 16 atoms): 6,955 to 12,060 s each on 16 vCPUs (AMD EPYC).", "ωB97X-D3(BJ) relaxations and vibrations, and single points in four functionals, in PySCF, 2 runs (2 to 12 atoms): 10 to 291 s each on 4 vCPUs (AMD EPYC).", "search for a reaction's path, with the learned potential OrbMol-v2, 2 runs (18 atoms): 461 to 751 s each on 16 vCPUs (AMD EPYC, Intel Xeon).", "ωB97X-D3(BJ) saddle search and vibrations, and single points in four functionals, in PySCF (18 atoms): 7,479 s on 16 vCPUs (AMD EPYC).", "ωB97X-D3(BJ) relaxation of a complex, its vibrations, and single points in four functionals, in PySCF (18 atoms): 12,444 s on 16 vCPUs (AMD EPYC)."]}